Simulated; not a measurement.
{"property": "nucleation of a metal on a surface: a small cluster, flat against heaped", "metal": "Mo", "atoms": 6, "substrate": "hydroxylated monoclinic HfO₂(-111), with 2.3 terminal OH and 2.3 bridging OH per nm²", "series": ["Mo clusters on hydroxylated monoclinic HfO₂(-111), with 2.3 terminal OH and 2.3 bridging OH per nm², by the number of atoms", "Clusters of 6 atoms on hydroxylated monoclinic HfO₂(-111), with 2.3 terminal OH and 2.3 bridging OH per nm², by the metal", "Clusters of 6 Mo atoms, by the substrate"], "slab": "The slab was cut from the bulk crystal, with 3 trilayers, of which the lowest is held. Water was split on it, at places that were sought with the learned potential PET-MAD and ranked in r²SCAN+rVV10. Its back has the same ending, which is held too. Its cell has 126 atoms. A terminal OH can lean over to bridge two Hf at almost no change of energy, so an adsorbate can move it. On the like face of ZrO₂ every OH is bridging.", "method": "Plane-wave PAW DFT, with a dipole correction, a 2×2 k-mesh and 0.03 eV of Gaussian smearing, from which the energies are extrapolated to none. r²SCAN+rVV10 (cutoff 570 eV) chose the structures. PBEsol (510 eV) and rev-vdW-DF2 (510 eV) relaxed those again wherever they give a value, with no wider search. All are on r²SCAN+rVV10's lattice. HSE06+D3(BJ) (510 eV) gives single points on r²SCAN+rVV10's structures. In the DFT code each final energy had a search for lower electronic states with collinear spins, which doesn't try every magnetic order. There is no spin–orbit, zero-point or thermal term, and no vibrations were calculated. The free atom is in each method's lowest state, which needn't be the real atom's.", "search": "The learned potentials PET-MAD-S v1.6.0 and PET-OMat-S v1.0.0 (with D3) and a third one relaxed 526 random, grown and altered starts, and any that split or came within 4.3 Å of its periodic image was dropped. r²SCAN+rVV10 at 450 eV on a 1×1 k-mesh shifted off Γ began to relax 23 of their low structures, and went on with 6, of which 4 had the full settings. A potential also chose some of the relaxations' steps, but every structure here ends on DFT's own forces (at most 0.06 eV/Å, or 0.08 in the other relaxed methods).", "definitions": "A cluster is heaped if an atom sits on top of others, or stands over 1.2 Å above one and clearly further from the slab, so an upright one counts. Any other is called flat, and can be tilted, puckered or even three-dimensional. Either may be a saddle. One under which a bond of the slab has parted counts apart, as reacted. Reactions, alloying and defects weren't searched for. But for their difference, the energies are of the lower of flat and heaped, and a positive binding is a gain.", "known_errors": "This method missed our own marks against measurements. In r²SCAN+rVV10, dimers' binding on metals had a median error of 47% (0.09 eV; always guessing the measured median gives 34%), too strong in 6 of 14, with the right sign in 10 of 11 changes over 0.1 eV. Lone atoms' binding, nearly all on metals, had a median error of 26% (0.53 eV; always guessing the measured median gives 15%), too strong in 21 of 26, with the right sign in 48 of 62 changes over 0.1 eV. Whether the flat cluster of six is the lower gave the observed wetting in 50 of 59 pairs, and wrongly said 'wets' in 9 and 'does not wet' in 0, while guessing that metals alone are wetted gets 50. No nitride, silica or passivated face was among these. A search of twice the effort from another seed, on 25 random pairs of this sort, ended over 0.1 eV lower for 8 of 129 structures and as much higher for 1 (by at most 1.2 eV, or 11% of that one's binding against free atoms). It found 6 forms that the first hadn't, and missed 3. With a denser mesh (and a metal one layer thicker) or a wider sheet, the binding per atom of 12 clusters of four against free atoms moved by at most 0.09 eV (2%). Heaped less flat moved by at most 0.11 eV (10% of its mean size), but for one case whose new search missed the lowest heap, by 2.0 eV.", "doubts": ["Some of these results are doubtful; see the notes after them."], "note": "Its flat form's atoms differ in height by 0.9 Å, so that form isn't a level layer.", "energies_eV": {"heaped less flat, for the whole cluster (positive if flat is lower)": {"r²SCAN+rVV10": -2.24, "rev-vdW-DF2": -2.22, "HSE06+D3(BJ)": -1.86}, "binding per atom, against lone adatoms": {"r²SCAN+rVV10": 2.23, "PBEsol": 2.7, "rev-vdW-DF2": 2.63, "HSE06+D3(BJ)": 2.03}, "binding of the last atom, against a lone adatom": {"r²SCAN+rVV10": 3.05, "PBEsol": 3.88, "rev-vdW-DF2": 3.78}, "energy per atom over the bulk metal": {"r²SCAN+rVV10": 2.43, "PBEsol": 2.43, "rev-vdW-DF2": 2.32}, "binding per atom, against free atoms": {"r²SCAN+rVV10": 3.55, "PBEsol": 4.69, "rev-vdW-DF2": 4.44, "HSE06+D3(BJ)": 3.41}, "binding against two clusters, of 4 and 2 atoms": {"r²SCAN+rVV10": 3.4, "PBEsol": 3.86, "rev-vdW-DF2": 3.54, "HSE06+D3(BJ)": 3.05}, "binding against two clusters, of 3 and 3 atoms": {"r²SCAN+rVV10": 3.76, "PBEsol": 4.7, "rev-vdW-DF2": 4.31}}, "agreement_on_the_sign": {"heaped less flat, for the whole cluster (positive if flat is lower)": "all 3 methods agree", "binding per atom, against lone adatoms": "all 4 methods agree"}, "changes_of_form": ["In PBEsol the flat cluster reacted with the surface."], "reacted_over_the_lowest_intact_in_r²SCAN+rVV10_eV": -1.05, "structures_in_r²SCAN+rVV10": {"surface_cell_ang": [[11.87, 0.0], [-4.94, 11.03]], "flat": {"shape": "three-dimensional", "raised_atoms": 0, "distances_between_neighbours_ang": [2.15, 2.18, 2.35, 2.39, 2.44, 2.45, 2.53, 2.73, 2.73], "each_atom's_nearest_in_the_slab_ang": ["O 2.05", "O 2.33, H 2.52", "O 2.18, H 2.45", "H 2.90, Hf 3.24", "O 2.30, H 2.62", "O 2.15"], "heights_over_the_clean_slab's_highest_atom_but_H_ang": [0.74, 1.08, 1.0, 1.38, 1.24, 1.63], "largest_move_of_a_slab_atom_but_H_ang": 0.25, "bader_charge_e": 0.82, "atoms'_Hirshfeld_moments_muB": [0.2, -0.2, 0.2, -0.9, -0.2, 1.0], "moment_of_the_cell_muB": 0.0, "highest_filled_and_lowest_empty_level_on_the_mesh_from_the_vacuum_eV": [-3.9, -3.11], "binding_within_the_cluster_lifted_off_and_frozen_eV": 13.05, "binding_of_that_frozen_cluster_to_the_slab_eV": 6.04, "distance_to_its_periodic_image_ang": 7.1, "atoms_from_its_middle_ang": ["Mo -0.29 0.56 -0.44", "Mo 0.90 -1.55 -0.09", "Mo -1.62 -1.81 -0.18", "Mo 1.27 2.26 0.20", "Mo -2.54 0.16 0.06", "Mo 2.29 0.39 0.45"], "nearest_slab_atoms_ang": ["O -0.42 0.54 -2.49", "O 3.81 0.17 -1.06", "O -2.49 -3.63 -0.99", "O -3.27 1.40 -1.73", "O 2.42 -2.32 -1.69", "H -1.71 -4.17 -0.82", "H 3.02 -1.59 -1.44", "H -2.76 2.27 -1.47", "Hf 0.58 -1.41 -2.77", "H 4.73 0.09 -0.79", "H -1.27 3.37 -0.68", "Hf -2.32 -2.93 -3.07", "Hf 0.85 2.09 -3.01", "O -0.25 -3.46 -2.61", "O 0.36 4.09 -2.50"]}, "heaped": {"shape": "three-dimensional", "raised_atoms": 3, "distances_between_neighbours_ang": [2.24, 2.27, 2.29, 2.34, 2.36, 2.49, 2.52, 2.7, 2.73, 2.74, 2.78, 2.83], "each_atom's_nearest_in_the_slab_ang": ["H 2.99", "O 2.19", "O 4.67", "O 4.00", "O 2.17, O 2.28", "O 2.07"], "heights_over_the_clean_slab's_highest_atom_but_H_ang": [2.37, 1.08, 3.37, 2.62, 0.71, 0.8], "largest_move_of_a_slab_atom_but_H_ang": 2.35, "bader_charge_e": 0.56, "atoms'_Hirshfeld_moments_muB": [0.0, 0.0, 0.0, 0.0, 0.0, 0.0], "moment_of_the_cell_muB": 0.0, "highest_filled_and_lowest_empty_level_on_the_mesh_from_the_vacuum_eV": [-3.54, -2.5], "binding_within_the_cluster_lifted_off_and_frozen_eV": 15.01, "binding_of_that_frozen_cluster_to_the_slab_eV": 6.32, "distance_to_its_periodic_image_ang": 8.9, "atoms_from_its_middle_ang": ["Mo -1.63 0.43 0.54", "Mo 1.49 -0.81 -0.75", "Mo 0.00 -0.80 1.54", "Mo 1.06 1.09 0.80", "Mo -0.25 1.39 -1.11", "Mo -0.67 -1.30 -1.02"], "nearest_slab_atoms_ang": ["O -0.98 -2.17 -2.88", "O -0.93 3.25 -2.00", "O 3.17 -1.81 -1.72", "O 0.03 1.65 -3.36", "H 4.01 -1.82 -1.24", "H -3.15 -0.41 -1.89", "H -1.33 3.95 -1.46", "Hf 0.40 -0.38 -3.55", "O 2.41 0.22 -3.72", "O 1.50 -2.23 -3.72", "Hf -2.04 2.11 -3.79", "O -3.74 -0.98 -2.43"]}, "reacted": {"shape": "three-dimensional", "distances_between_neighbours_ang": [2.26, 2.27, 2.34, 2.35, 2.38, 2.54, 2.58, 2.66, 2.78, 2.85, 2.88, 3.0], "each_atom's_nearest_in_the_slab_ang": ["O 2.15", "H 3.11", "O 2.16", "H 1.87, O 2.01, O 2.22", "O 2.13", "H 1.89"], "heights_over_the_clean_slab's_highest_atom_but_H_ang": [0.76, 2.84, 1.23, 0.61, 0.82, 2.51], "slab_bonds_parted": {"H–O": 1}, "largest_move_of_a_slab_atom_but_H_ang": 2.06, "bader_charge_e": 1.54, "atoms'_Hirshfeld_moments_muB": [0.3, 0.0, 1.2, -0.1, 0.2, 0.4], "moment_of_the_cell_muB": 2.0, "highest_filled_and_lowest_empty_level_on_the_mesh_from_the_vacuum_eV": [-3.56, -2.87], "distance_to_its_periodic_image_ang": 9.0, "atoms_from_its_middle_ang": ["Mo 1.41 -0.89 -0.70", "Mo 0.54 -0.13 1.37", "Mo 1.34 1.72 -0.23", "Mo -0.77 1.15 -0.85", "Mo -0.82 -1.61 -0.64", "Mo -1.70 -0.24 1.05"], "nearest_slab_atoms_ang": ["H -1.93 1.57 0.55", "O -1.76 2.58 -1.86", "O -1.36 -2.66 -2.41", "O 2.87 -2.35 -1.33", "O 2.37 2.31 -2.04", "O -0.36 1.04 -3.03", "O 2.03 -0.36 -3.14", "H 2.89 3.16 -1.77", "H 3.68 -2.48 -0.84", "Hf -0.03 -0.95 -3.28", "H -3.61 -1.09 -1.38", "Hf 0.37 3.07 -2.94", "Hf -2.48 1.59 -3.46", "O 1.10 -2.78 -3.36"]}}, "states_in_HSE06+D3(BJ)": {"flat": {"moment_of_the_cell_muB": 0.0, "highest_filled_and_lowest_empty_level_on_the_mesh_from_the_vacuum_eV": [-3.99, -2.71]}, "heaped": {"moment_of_the_cell_muB": 0.0, "highest_filled_and_lowest_empty_level_on_the_mesh_from_the_vacuum_eV": [-3.67, -2.2]}, "clean slab": {"band_edges_from_the_vacuum_on_a_2x2_mesh_through_Gamma_eV": [-7.74, -1.76]}, "D3's_part_of_heaped_less_flat_which_can_jump_with_coordination_eV": 0.73}, "lone_adatom": {"binding_against_the_free_atom_eV": {"r²SCAN+rVV10": 1.32, "PBEsol": 2.0, "rev-vdW-DF2": 1.81, "HSE06+D3(BJ)": 1.38}, "in_r²SCAN+rVV10": {"each_atom's_nearest_in_the_slab_ang": ["O 2.09, O 2.13, O 2.17"], "heights_over_the_clean_slab's_highest_atom_but_H_ang": [0.12], "largest_move_of_a_slab_atom_but_H_ang": 0.34, "bader_charge_e": 0.51, "atoms'_Hirshfeld_moments_muB": [1.8], "moment_of_the_cell_muB": 2.0, "highest_filled_and_lowest_empty_level_on_the_mesh_from_the_vacuum_eV": [-3.64, -2.29]}}, "free_atom's_unpaired_electrons": {"r²SCAN+rVV10": 6.0, "PBEsol": 6.0, "rev-vdW-DF2": 6.0, "HSE06+D3(BJ)": 6.0}, "bulk_metal_cohesive_energy_eV": {"r²SCAN+rVV10": 5.99, "PBEsol": 7.12, "rev-vdW-DF2": 6.76}, "clean_slab_in_r²SCAN+rVV10": {"band_edges_from_the_vacuum_on_a_2x2_mesh_through_Gamma_eV": [-7.01, -2.15]}, "other_runs": "Those of the lone adatom, the clean slab and the other references are in this pair's record of two atoms, and each smaller cluster's in its own.", "notes_on_the_results": {"doubts": ["The lone adatom is only metastable. A separate search found one that stretches or opens a bond of the surface, and is more strongly bound by 2.32 eV in r²SCAN+rVV10 (64% of its binding), 1.04 eV in PBEsol (34% of its binding) and 1.16 eV in rev-vdW-DF2 (39% of its binding).", "With 4, 5 and 6 Mo a reacted structure lies lower in r²SCAN+rVV10, so the intact ones that the energies use are only metastable.", "The program questioned the state or energy of the heaped cluster in HSE06+D3(BJ) (dispersion_reference_change)."]}, "run_times": ["relaxations with a learned potential, and not DFT, 5 runs (132 atoms): 2 to 42 s each on one shared H100.", "search for a cluster's structures on the learned potential PET-MAD-S v1.6.0 (132 atoms): 1,452 s on 8 vCPUs (AMD EPYC).", "search for a cluster's structures on the learned potential PET-OMat-S v1.0.0 (132 atoms): 830 s on 8 vCPUs (AMD EPYC).", "r²SCAN+rVV10 points of a first look at a cluster, in the DFT code, 8 runs (132 atoms): 513 to 1,568 s each on 8 vCPUs (AMD EPYC, Intel Xeon).", "r²SCAN+rVV10 points of a first look at a cluster (first steps chosen on PET-OMat-S v1.0.0, corrected to them), in the DFT code, 4 runs (132 atoms): 626 to 1,506 s each on 8 vCPUs (AMD EPYC, Intel Xeon).", "r²SCAN+rVV10 points of a first look at a cluster, in the DFT code, 4 runs (132 atoms): 344 to 1,094 s each on 16 vCPUs (AMD EPYC, Intel Xeon).", "r²SCAN+rVV10 points of a first look at a cluster (first steps chosen on PET-OMat-S v1.0.0, corrected to them), in the DFT code (132 atoms): 427 s on 16 vCPUs (Intel Xeon).", "r²SCAN+rVV10 points of a first look at a cluster (first steps chosen on PET-MAD-S v1.6.0, corrected to them), in the DFT code, 4 runs (132 atoms): 753 to 1,288 s each on 8 vCPUs (AMD EPYC, Intel Xeon).", "r²SCAN+rVV10 points of a first look at a cluster (first steps chosen on PET-MAD-S v1.6.0, corrected to them), in the DFT code, 2 runs (132 atoms): 1,152 to 1,534 s each on 16 vCPUs (Intel Xeon).", "r²SCAN+rVV10 points that relax a cluster, in the DFT code, 4 runs (132 atoms): 524 to 1,726 s each on 8 vCPUs (Intel Xeon).", "r²SCAN+rVV10 points that relax a cluster (first steps chosen on PET-MAD-S v1.6.0, corrected to them), in the DFT code, 2 runs (132 atoms): 987 to 1,511 s each on 8 vCPUs (Intel Xeon).", "r²SCAN+rVV10 points that relax a cluster, with the search for lower states (first steps chosen on PET-MAD-S v1.6.0, corrected to them), in the DFT code (132 atoms): 1,465 s on 16 vCPUs (AMD EPYC).", "r²SCAN+rVV10 points that relax a cluster, with the search for lower states, in the DFT code, 3 runs (132 atoms): 1,983 to 4,210 s each on 16 vCPUs (AMD EPYC, Intel Xeon, Intel Xeon 6975P-C).", "PBEsol points that relax a cluster, with the search for lower states (first steps chosen on PET-MAD-S v1.6.0, corrected to them), in the DFT code (132 atoms): 1,423 s on 16 vCPUs (AMD EPYC 9755).", "rev-vdW-DF2 points that relax a cluster, with the search for lower states (first steps chosen on PET-MAD-S v1.6.0, corrected to them), in the DFT code (132 atoms): 1,542 s on 16 vCPUs (AMD EPYC 9755).", "HSE06+D3(BJ) single point, with no result as it ran out of memory, 2 runs: 8,454 to 9,565 s each on 32 vCPUs (Intel Xeon).", "HSE06+D3(BJ) single point of a cluster on its slab, with the search for lower states, in the DFT code, 2 runs (132 atoms): 3,442 to 9,324 s each on 60 vCPUs (AMD EPYC, Intel Xeon).", "r²SCAN+rVV10 single points of a cluster lifted off its slab, with the search for lower states, in the DFT code, 2 runs (6 atoms): 191 to 281 s each on 8 vCPUs (AMD EPYC).", "PBEsol points that relax a cluster, with the search for lower states, in the DFT code (132 atoms): 551 s on 16 vCPUs (AMD EPYC).", "rev-vdW-DF2 points that relax a cluster, with the search for lower states, in the DFT code (132 atoms): 1,164 s on 16 vCPUs (AMD EPYC 9755)."]}